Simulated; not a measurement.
{"formula": "PIO4", "space_group": "C2/c", "property": "band gap", "method": {"name": "HSE06, without phonons or spin–orbit coupling, but for the values that name the coupling", "program": "dft", "known_error": "In our tests on crystals other than halides to which it gave 4 to 6 eV, HSE06 missed 14 measured band gaps by 0.4 eV on average, nearly always too narrow, and 28 edges of absorption by as much, either way."}, "notes": ["HSE06's band edges were sought on its k-mesh, at points where the ground state's bands lie at or near their edges, and where its own levels pointed to a narrower gap. So a place that symmetry doesn't fix is usually taken from those bands, and is only rough.", "The change that spin–orbit coupling makes to the gap is from HSE06 made self-consistent with it.", "Coordinates of k are in the reciprocal axes of the conventional cell."], "caution": "The crystal's structure or ground state is in some doubt; see the notes after the results.", "values": {"band_gap_eV": 4.03, "gap_type": "indirect", "valence_top_at": "near k = (0.67, 0, 0.42)", "conduction_bottom_at": "zone-boundary point k = (1, 0, 0)", "least_direct_gap_eV": 4.09, "least_direct_gap_at": "zone-boundary point k = (1, 0, 0)", "band_gap_with_spin_orbit_eV": 4.03, "least_direct_gap_with_spin_orbit_eV": 4.09}, "structure": {"cell": {"a": 8.704, "b": 4.7, "c": 8.742, "beta": 91.79}, "sites": [["P", "4e", 0, 0.0509, 0.25], ["I", "4c", 0.25, 0.25, 0], ["O", "8f", 0.0365, 0.2432, 0.1121], ["O", "8f", 0.1411, 0.137, 0.7873]], "relaxed_in": "r²SCAN", "starting_structure": "a guess, made by putting other elements into another crystal's structure, and relaxing or resizing it with learned potentials"}, "ground_state": {"method": "r²SCAN", "program": "dft", "energy_above_hull_meV_per_atom": 0, "band_gap_eV": 3.05, "band_gap_with_spin_orbit_eV": 3.03, "magnetic_order": "none"}, "notes_on_the_results": {"notes": ["The remaining notes are on the crystal's structure and ground state.", "The crystal's relaxation moved far from the starting structure."]}, "run_times": {"this_property": ["HSE06 single point with band energies, 2 runs (12 atoms): 8 s (24 k-points, bands at 1 k-point) and 9 s (36 k-points, bands at 4 k-points) on 16 vCPUs (AMD EPYC).", "HSE06+SOC single point with band energies (12 atoms, 24 k-points, bands at 1 k-point): 26 s on 16 vCPUs (AMD EPYC).", "Together these used 11 vCPU-minutes."]}}